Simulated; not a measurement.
{"formula": "Ba10YBi9O30", "space_group": "P-1", "property": "Bader charges", "method": {"name": "r²SCAN, with Bader's analysis of the density", "program": "our DFT code", "known_error": "In our tests on over 100 crystals, our DFT code's and VASP's mean charges of an element differed by 0.01 e in the median, and by about 0.3 e at most, in perchlorates, where our DFT code's match a calculation with all the electrons."}, "notes": ["Sites are numbered by element in the order of the structure's list, and are given only where an element's atoms differ by 0.05 e or more.", "A Bader charge is not an oxidation state: in a salt it's usually smaller, and in an alloy it also counts how the atoms share the space.", "Our own script averages the atoms' charges, and gives any maximum of the density on a bond between two like atoms of a non-metal or metalloid to those atoms.", "The values leave out spin–orbit coupling."], "structure": {"cell": {"a": 8.71, "b": 10.611, "c": 10.623, "alpha": 80.24, "beta": 66.13, "gamma": 66.17}, "sites": [["Ba", "2i", 0.0464, 0.301, 0.1007], ["Ba", "2i", 0.156, 0.8988, 0.2963], ["Ba", "2i", 0.2449, 0.5018, 0.5019], ["Ba", "2i", 0.3521, 0.0993, 0.6995], ["Ba", "2i", 0.4435, 0.7047, 0.9019], ["Y", "1a", 0, 0, 0], ["Bi", "1d", 0.5, 0, 0], ["Bi", "2i", 0.0998, 0.6023, 0.1987], ["Bi", "2i", 0.2, 0.2003, 0.3996], ["Bi", "2i", 0.2979, 0.8016, 0.6024], ["Bi", "2i", 0.4009, 0.4004, 0.7994], ["O", "2i", 0.0004, 0.8079, 0.1284], ["O", "2i", 0.036, 0.3327, 0.5931], ["O", "2i", 0.0679, 0.7672, 0.6165], ["O", "2i", 0.1323, 0.4287, 0.7868], ["O", "2i", 0.1615, 0.8702, 0.8094], ["O", "2i", 0.1941, 0.0059, 0.532], ["O", "2i", 0.2039, 0.3955, 0.2683], ["O", "2i", 0.2346, 0.535, 0.9918], ["O", "2i", 0.2634, 0.9742, 0.012], ["O", "2i", 0.3313, 0.6326, 0.1864], ["O", "2i", 0.3655, 0.0662, 0.207], ["O", "2i", 0.4008, 0.2058, 0.9318], ["O", "2i", 0.404, 0.5959, 0.67], ["O", "2i", 0.4344, 0.7337, 0.394], ["O", "2i", 0.4697, 0.1671, 0.4128]], "relaxed_in": "r²SCAN", "starting_structure": "a guess, made by putting other elements into another crystal's structure, and relaxing or resizing it with learned potentials"}, "values": {"mean_charges_e": {"Ba": 1.6, "Y": 2.22, "Bi": 2.29, "O": -1.29}, "charges_of_unlike_sites_e": {"Bi1": 2.51, "Bi2": 2.51, "Bi3": 2.03, "Bi4": 2.51, "Bi5": 2.03, "O1": -1.33, "O2": -1.29, "O3": -1.29, "O4": -1.29, "O5": -1.33, "O6": -1.28, "O7": -1.28, "O8": -1.29, "O9": -1.33, "O10": -1.29, "O11": -1.28, "O12": -1.28, "O13": -1.28, "O14": -1.29, "O15": -1.29}, "mean_basin_volumes_Å3": {"Ba": 23.8, "Y": 12.2, "Bi": 14.2, "O": 14.8}}, "ground_state": {"method": "r²SCAN", "program": "our DFT code", "energy_above_hull_meV_per_atom": 0, "magnetic_order": "none"}, "notes_on_the_results": {"notes": ["The remaining notes are on the crystal's structure and ground state.", "At its size, the gap in r²SCAN is typically 20 to 40% too narrow, by our tests, and can be under half the real one."]}, "run_times": {"this_property": ["Our DFT code, r²SCAN single point with Bader charges (50 atoms, 72 k-points): 85 s on 16 vCPUs (AMD EPYC)."]}}